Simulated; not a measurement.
{"series": "Solutes and the host's own atoms diffusing along the Σ3 (112)[1-10] symmetric tilt boundary of W (bcc)", "what_changes": "the moving element", "about": "These values are gathered from the members' own records, and the series may have further members that aren't given here. A pair of members is compared in the methods that have both. The methods disagree on it if two put it in opposite orders, each by more than any stated margin, and it's otherwise too close to tell if one is within that margin. Signs are counted likewise. A percentage is null where the mean size is within the margin. Agreement between methods doesn't show that they're right.", "quantities": [{"quantity": "activation energy in the easiest direction, in eV", "methods_and_checks": [{"for": ["H", "B", "C", "N", "O", "F", "Mg", "Al", "Si", "P", "S", "Cl", "Ti", "Ni", "Cu", "Mo", "Ru", "Ta", "W's own atoms", "Re"], "about": "r²SCAN forms and saddles in the DFT code, from a learned potential's search, with the other methods as single points on those structures, scaled to their own lattices. They're at 0 K, with one defect in a small periodic cell. Each activation energy counts from the lowest state in its own cell, so a boundary that binds the mover can have a higher one than the crystal and still carry more. H, B, C, N and O were made to travel only as interstitials. This sort missed its lab check, of activation energies in metals. Differences between guests in one metal were off by 0.41 eV, or 148% of their measured size. Differences between metals' self-diffusion were off by 0.50 eV, or 54% of their measured size. Most guests' measurements are of the triple product, which includes segregation, and were compared with the route's top over the guest in the perfect crystal. The median of three of our higher-energy boundaries stood for a polycrystal. Each was taken in its easiest direction, though a real polycrystal needs the harder ones too."}, {"for": ["Mn", "Co"], "about": "r²SCAN forms and saddles in the DFT code, from a learned potential's search, with the other methods as single points on those structures, scaled to their own lattices. They're at 0 K, with one defect in a small periodic cell. Each activation energy counts from the lowest state in its own cell, so a boundary that binds the mover can have a higher one than the crystal and still carry more. H, B, C, N and O were made to travel only as interstitials. This sort missed its lab check, of activation energies in metals. Differences between guests in one metal were off by 0.41 eV, or 148% of their measured size. Differences between metals' self-diffusion were off by 0.50 eV, or 54% of their measured size. Most guests' measurements are of the triple product, which includes segregation, and were compared with the route's top over the guest in the perfect crystal. The median of three of our higher-energy boundaries stood for a polycrystal. Each was taken in its easiest direction, though a real polycrystal needs the harder ones too."}], "members": [{"member": "H", "r²SCAN": 0.53, "PBEsol": 0.55, "RPBE": 0.49}, {"member": "B", "r²SCAN": 2.52, "PBEsol": 2.42, "RPBE": 2.33}, {"member": "C", "r²SCAN": 2.5, "PBEsol": 2.48, "RPBE": 2.32}, {"member": "N", "r²SCAN": 1.93, "PBEsol": 1.9, "RPBE": 1.71}, {"member": "O", "r²SCAN": 1.1, "PBEsol": 1.05, "RPBE": 0.94}, {"member": "F", "r²SCAN": 1.17, "PBEsol": 1.22, "RPBE": 1.27}, {"member": "Mg", "r²SCAN": 4.66, "PBEsol": 4.45, "RPBE": 4.18}, {"member": "Al", "r²SCAN": 4.75, "PBEsol": 4.56, "RPBE": 4.29}, {"member": "Si", "r²SCAN": 4.81, "PBEsol": 4.63, "RPBE": 4.36}, {"member": "P", "note": "For P in place of W, with one W vacancy, at the boundary: in this narrow cell it can travel through its periodic image, by a closed row of displaced atoms or by leaving a part of itself behind, which is no lone defect's route. Such forms, and the hops whose proposed paths do so, were set aside, though one such form lies 0.05 eV lower in r²SCAN, at the relaxations' settings. ", "r²SCAN": 3.84, "PBEsol": 3.97, "RPBE": 3.59}, {"member": "S", "r²SCAN": 2.88, "PBEsol": 2.97, "RPBE": 2.78}, {"member": "Cl", "note": "For Cl as an interstitial, or on a site beside an interstitial W atom, at the boundary: the host can rebuild around it into a structure that is 0.06 eV lower in r²SCAN, at the relaxations' settings. That was set aside, so its forms here are only metastable, and a route through rebuilt ones might have a lower top.", "r²SCAN": 3.33, "PBEsol": 3.31, "RPBE": 3.27}, {"member": "Ti", "r²SCAN": 4.85, "PBEsol": 4.68, "RPBE": 4.38}, {"member": "Mn", "r²SCAN": 4.8, "PBEsol": 4.63, "RPBE": 4.38}, {"member": "Co", "r²SCAN": 4.89, "PBEsol": 4.68, "RPBE": 4.41}, {"member": "Ni", "r²SCAN": 4.81, "PBEsol": 4.62, "RPBE": 4.34}, {"member": "Cu", "r²SCAN": 4.85, "PBEsol": 4.68, "RPBE": 4.37}, {"member": "Mo", "r²SCAN": 4.67, "PBEsol": 4.43, "RPBE": 4.19}, {"member": "Ru", "r²SCAN": 4.73, "PBEsol": 4.55, "RPBE": 4.27}, {"member": "Ta", "r²SCAN": 4.85, "PBEsol": 4.6, "RPBE": 4.35}, {"member": "W's own atoms", "r²SCAN": 4.6, "PBEsol": 4.45, "RPBE": 4.17}, {"member": "Re", "r²SCAN": 4.73, "PBEsol": 4.56, "RPBE": 4.27}], "agreement": {"margin": 0.05, "PBEsol against r²SCAN": {"on_each_member's_sign": {"agree": 22, "disagree": 0}, "on_each_pair's_order": {"agree": 200, "disagree": 0, "too_close_to_tell": 31}, "mean_difference": -0.11, "mean_absolute_difference_as_percent_of_the_mean_size": 3.7, "mean_absolute_difference_in_changes_between_members_as_percent_of_their_mean_size": 8.1}, "RPBE against r²SCAN": {"on_each_member's_sign": {"agree": 22, "disagree": 0}, "on_each_pair's_order": {"agree": 202, "disagree": 0, "too_close_to_tell": 29}, "mean_difference": -0.325, "mean_absolute_difference_as_percent_of_the_mean_size": 9.0, "mean_absolute_difference_in_changes_between_members_as_percent_of_their_mean_size": 13.1}}}, {"quantity": "segregation energy of the lowest state, in eV (negative where it's bound)", "methods_and_checks": [{"for": ["H", "B", "C", "N", "O", "F", "Mg", "Al", "Si", "P", "S", "Cl", "Ti", "Ni", "Cu", "Mo", "Ru", "Ta", "Re"], "about": "r²SCAN forms and saddles in the DFT code, from a learned potential's search, with the other methods as single points on those structures, scaled to their own lattices. They're at 0 K, with one defect in a small periodic cell. Each activation energy counts from the lowest state in its own cell, so a boundary that binds the mover can have a higher one than the crystal and still carry more. H, B, C, N and O were made to travel only as interstitials. This sort missed its lab check, of activation energies in metals. Differences between guests in one metal were off by 0.41 eV, or 148% of their measured size. Differences between metals' self-diffusion were off by 0.50 eV, or 54% of their measured size. Most guests' measurements are of the triple product, which includes segregation, and were compared with the route's top over the guest in the perfect crystal. The median of three of our higher-energy boundaries stood for a polycrystal. Each was taken in its easiest direction, though a real polycrystal needs the harder ones too."}, {"for": ["Mn", "Co"], "about": "r²SCAN forms and saddles in the DFT code, from a learned potential's search, with the other methods as single points on those structures, scaled to their own lattices. They're at 0 K, with one defect in a small periodic cell. Each activation energy counts from the lowest state in its own cell, so a boundary that binds the mover can have a higher one than the crystal and still carry more. H, B, C, N and O were made to travel only as interstitials. This sort missed its lab check, of activation energies in metals. Differences between guests in one metal were off by 0.41 eV, or 148% of their measured size. Differences between metals' self-diffusion were off by 0.50 eV, or 54% of their measured size. Most guests' measurements are of the triple product, which includes segregation, and were compared with the route's top over the guest in the perfect crystal. The median of three of our higher-energy boundaries stood for a polycrystal. Each was taken in its easiest direction, though a real polycrystal needs the harder ones too."}], "members": [{"member": "H", "r²SCAN": -0.65, "PBEsol": -0.67, "RPBE": -0.61}, {"member": "B", "r²SCAN": -1.69, "PBEsol": -1.64, "RPBE": -1.54}, {"member": "C", "r²SCAN": -1.7, "PBEsol": -1.67, "RPBE": -1.56}, {"member": "N", "r²SCAN": -1.84, "PBEsol": -1.81, "RPBE": -1.68}, {"member": "O", "r²SCAN": -1.77, "PBEsol": -1.67, "RPBE": -1.53}, {"member": "F", "r²SCAN": -1.15, "PBEsol": -1.01, "RPBE": -1.04}, {"member": "Mg", "r²SCAN": -0.12, "PBEsol": -0.04, "RPBE": -0.06}, {"member": "Al", "r²SCAN": -0.19, "PBEsol": -0.12, "RPBE": -0.14}, {"member": "Si", "r²SCAN": -0.41, "PBEsol": -0.33, "RPBE": -0.36}, {"member": "P", "note": "For P in place of W, with one W vacancy, at the boundary: in this narrow cell it can travel through its periodic image, by a closed row of displaced atoms or by leaving a part of itself behind, which is no lone defect's route. Such forms, and the hops whose proposed paths do so, were set aside, though one such form lies 0.05 eV lower in r²SCAN, at the relaxations' settings. ", "r²SCAN": -0.73, "PBEsol": -0.58, "RPBE": -0.61}, {"member": "S", "r²SCAN": -0.74, "PBEsol": -0.55, "RPBE": -0.56}, {"member": "Cl", "note": "For Cl as an interstitial, or on a site beside an interstitial W atom, at the boundary: the host can rebuild around it into a structure that is 0.06 eV lower in r²SCAN, at the relaxations' settings. That was set aside, so its forms here are only metastable, and a route through rebuilt ones might have a lower top.", "r²SCAN": -0.87, "PBEsol": -0.69, "RPBE": -0.76}, {"member": "Ti", "r²SCAN": 0.14, "PBEsol": 0.14, "RPBE": 0.14}, {"member": "Mn", "r²SCAN": -0.19, "PBEsol": -0.22, "RPBE": -0.18}, {"member": "Co", "r²SCAN": -0.41, "PBEsol": -0.45, "RPBE": -0.41}, {"member": "Ni", "r²SCAN": -0.56, "PBEsol": -0.5, "RPBE": -0.48}, {"member": "Cu", "r²SCAN": -0.45, "PBEsol": -0.38, "RPBE": -0.37}, {"member": "Mo", "r²SCAN": -0.05, "PBEsol": -0.04, "RPBE": -0.04}, {"member": "Ru", "r²SCAN": -0.62, "PBEsol": -0.59, "RPBE": -0.57}, {"member": "Ta", "r²SCAN": 0.02, "PBEsol": 0.05, "RPBE": 0.03}, {"member": "Re", "r²SCAN": -0.25, "PBEsol": -0.25, "RPBE": -0.25}], "agreement": {"margin": 0.05, "PBEsol against r²SCAN": {"on_each_member's_sign": {"agree": 18, "disagree": 0, "too_close_to_tell": 3}, "on_each_pair's_order": {"agree": 192, "disagree": 2, "too_close_to_tell": 16}, "mean_difference": 0.0576, "mean_absolute_difference_as_percent_of_the_mean_size": 9.6, "mean_absolute_difference_in_changes_between_members_as_percent_of_their_mean_size": 10.9}, "RPBE against r²SCAN": {"on_each_member's_sign": {"agree": 19, "disagree": 0, "too_close_to_tell": 2}, "on_each_pair's_order": {"agree": 196, "disagree": 0, "too_close_to_tell": 14}, "mean_difference": 0.0786, "mean_absolute_difference_as_percent_of_the_mean_size": 11.3, "mean_absolute_difference_in_changes_between_members_as_percent_of_their_mean_size": 11.2}}}, {"quantity": "activation energy in the easiest direction less the perfect crystal's, in eV", "methods_and_checks": [{"for": ["H", "B", "C", "N", "O", "F", "Mg", "Al", "Si", "P", "S", "Cl", "Ti", "Ni", "Cu", "Mo", "Ru", "Ta", "W's own atoms", "Re"], "about": "r²SCAN forms and saddles in the DFT code, from a learned potential's search, with the other methods as single points on those structures, scaled to their own lattices. They're at 0 K, with one defect in a small periodic cell. Each activation energy counts from the lowest state in its own cell, so a boundary that binds the mover can have a higher one than the crystal and still carry more. H, B, C, N and O were made to travel only as interstitials. This sort missed its lab check, of activation energies in metals. Differences between guests in one metal were off by 0.41 eV, or 148% of their measured size. Differences between metals' self-diffusion were off by 0.50 eV, or 54% of their measured size. Most guests' measurements are of the triple product, which includes segregation, and were compared with the route's top over the guest in the perfect crystal. The median of three of our higher-energy boundaries stood for a polycrystal. Each was taken in its easiest direction, though a real polycrystal needs the harder ones too."}, {"for": ["Mn", "Co"], "about": "r²SCAN forms and saddles in the DFT code, from a learned potential's search, with the other methods as single points on those structures, scaled to their own lattices. They're at 0 K, with one defect in a small periodic cell. Each activation energy counts from the lowest state in its own cell, so a boundary that binds the mover can have a higher one than the crystal and still carry more. H, B, C, N and O were made to travel only as interstitials. This sort missed its lab check, of activation energies in metals. Differences between guests in one metal were off by 0.41 eV, or 148% of their measured size. Differences between metals' self-diffusion were off by 0.50 eV, or 54% of their measured size. Most guests' measurements are of the triple product, which includes segregation, and were compared with the route's top over the guest in the perfect crystal. The median of three of our higher-energy boundaries stood for a polycrystal. Each was taken in its easiest direction, though a real polycrystal needs the harder ones too."}], "members": [{"member": "H", "r²SCAN": 0.32, "PBEsol": 0.35, "RPBE": 0.29}, {"member": "B", "r²SCAN": 0.83, "PBEsol": 0.81, "RPBE": 0.77}, {"member": "C", "r²SCAN": 0.89, "PBEsol": 0.92, "RPBE": 0.84}, {"member": "N", "r²SCAN": 1.11, "PBEsol": 1.14, "RPBE": 1.03}, {"member": "O", "r²SCAN": 0.93, "PBEsol": 0.85, "RPBE": 0.74}, {"member": "F", "r²SCAN": 0.22, "PBEsol": 0.18, "RPBE": 0.13}, {"member": "Mg", "r²SCAN": -0.66, "PBEsol": -0.59, "RPBE": -0.56}, {"member": "Al", "r²SCAN": -0.76, "PBEsol": -0.66, "RPBE": -0.63}, {"member": "Si", "r²SCAN": -0.44, "PBEsol": -0.34, "RPBE": -0.33}, {"member": "P", "note": "For P in place of W, with one W vacancy, at the boundary: in this narrow cell it can travel through its periodic image, by a closed row of displaced atoms or by leaving a part of itself behind, which is no lone defect's route. Such forms, and the hops whose proposed paths do so, were set aside, though one such form lies 0.05 eV lower in r²SCAN, at the relaxations' settings. ", "r²SCAN": -1.06, "PBEsol": -0.87, "RPBE": -0.97}, {"member": "S", "r²SCAN": -0.78, "PBEsol": -0.89, "RPBE": -0.78}, {"member": "Cl", "note": "For Cl as an interstitial, or on a site beside an interstitial W atom, at the boundary: the host can rebuild around it into a structure that is 0.06 eV lower in r²SCAN, at the relaxations' settings. That was set aside, so its forms here are only metastable, and a route through rebuilt ones might have a lower top.", "r²SCAN": -0.64, "PBEsol": -0.71, "RPBE": -0.6}, {"member": "Ti", "r²SCAN": -0.72, "PBEsol": -0.61, "RPBE": -0.6}, {"member": "Mn", "r²SCAN": -0.6, "PBEsol": -0.28, "RPBE": -0.35}, {"member": "Co", "r²SCAN": -0.39, "PBEsol": -0.12, "RPBE": -0.19}, {"member": "Ni", "r²SCAN": -0.26, "PBEsol": -0.15, "RPBE": -0.19}, {"member": "Cu", "r²SCAN": -0.45, "PBEsol": -0.33, "RPBE": -0.39}, {"member": "Mo", "r²SCAN": -0.76, "PBEsol": -0.67, "RPBE": -0.64}, {"member": "Ru", "r²SCAN": -0.12, "PBEsol": 0.01, "RPBE": -0.02}, {"member": "Ta", "r²SCAN": -0.63, "PBEsol": -0.57, "RPBE": -0.53}, {"member": "W's own atoms", "r²SCAN": -0.89, "PBEsol": -0.69, "RPBE": -0.7}, {"member": "Re", "r²SCAN": -0.58, "PBEsol": -0.38, "RPBE": -0.4}], "agreement": {"margin": 0.05, "PBEsol against r²SCAN": {"on_each_member's_sign": {"agree": 21, "disagree": 0, "too_close_to_tell": 1}, "on_each_pair's_order": {"agree": 200, "disagree": 3, "too_close_to_tell": 28}, "mean_difference": 0.0836, "mean_absolute_difference_as_percent_of_the_mean_size": 17.7, "mean_absolute_difference_in_changes_between_members_as_percent_of_their_mean_size": 17.7}, "RPBE against r²SCAN": {"on_each_member's_sign": {"agree": 21, "disagree": 0, "too_close_to_tell": 1}, "on_each_pair's_order": {"agree": 206, "disagree": 1, "too_close_to_tell": 24}, "mean_difference": 0.0618, "mean_absolute_difference_as_percent_of_the_mean_size": 16.8, "mean_absolute_difference_in_changes_between_members_as_percent_of_their_mean_size": 17.3}}}, {"quantity": "activation energy of that mover's dilute flux in the easiest direction less the perfect crystal's, in eV (with the segregation energy counted)", "methods_and_checks": [{"for": ["H", "B", "C", "N", "O", "F", "Mg", "Al", "Si", "P", "S", "Cl", "Ti", "Ni", "Cu", "Mo", "Ru", "Ta", "Re"], "about": "r²SCAN forms and saddles in the DFT code, from a learned potential's search, with the other methods as single points on those structures, scaled to their own lattices. They're at 0 K, with one defect in a small periodic cell. Each activation energy counts from the lowest state in its own cell, so a boundary that binds the mover can have a higher one than the crystal and still carry more. H, B, C, N and O were made to travel only as interstitials. This sort missed its lab check, of activation energies in metals. Differences between guests in one metal were off by 0.41 eV, or 148% of their measured size. Differences between metals' self-diffusion were off by 0.50 eV, or 54% of their measured size. Most guests' measurements are of the triple product, which includes segregation, and were compared with the route's top over the guest in the perfect crystal. The median of three of our higher-energy boundaries stood for a polycrystal. Each was taken in its easiest direction, though a real polycrystal needs the harder ones too."}, {"for": ["Mn", "Co"], "about": "r²SCAN forms and saddles in the DFT code, from a learned potential's search, with the other methods as single points on those structures, scaled to their own lattices. They're at 0 K, with one defect in a small periodic cell. Each activation energy counts from the lowest state in its own cell, so a boundary that binds the mover can have a higher one than the crystal and still carry more. H, B, C, N and O were made to travel only as interstitials. This sort missed its lab check, of activation energies in metals. Differences between guests in one metal were off by 0.41 eV, or 148% of their measured size. Differences between metals' self-diffusion were off by 0.50 eV, or 54% of their measured size. Most guests' measurements are of the triple product, which includes segregation, and were compared with the route's top over the guest in the perfect crystal. The median of three of our higher-energy boundaries stood for a polycrystal. Each was taken in its easiest direction, though a real polycrystal needs the harder ones too."}], "members": [{"member": "H", "r²SCAN": -0.33, "PBEsol": -0.33, "RPBE": -0.31}, {"member": "B", "r²SCAN": -0.87, "PBEsol": -0.82, "RPBE": -0.78}, {"member": "C", "r²SCAN": -0.8, "PBEsol": -0.75, "RPBE": -0.71}, {"member": "N", "r²SCAN": -0.73, "PBEsol": -0.67, "RPBE": -0.65}, {"member": "O", "r²SCAN": -0.84, "PBEsol": -0.82, "RPBE": -0.79}, {"member": "F", "r²SCAN": -0.93, "PBEsol": -0.84, "RPBE": -0.91}, {"member": "Mg", "r²SCAN": -0.79, "PBEsol": -0.63, "RPBE": -0.62}, {"member": "Al", "r²SCAN": -0.94, "PBEsol": -0.77, "RPBE": -0.77}, {"member": "Si", "r²SCAN": -0.86, "PBEsol": -0.68, "RPBE": -0.69}, {"member": "P", "note": "For P in place of W, with one W vacancy, at the boundary: in this narrow cell it can travel through its periodic image, by a closed row of displaced atoms or by leaving a part of itself behind, which is no lone defect's route. Such forms, and the hops whose proposed paths do so, were set aside, though one such form lies 0.05 eV lower in r²SCAN, at the relaxations' settings. ", "r²SCAN": -1.79, "PBEsol": -1.45, "RPBE": -1.58}, {"member": "S", "r²SCAN": -1.52, "PBEsol": -1.44, "RPBE": -1.34}, {"member": "Cl", "note": "For Cl as an interstitial, or on a site beside an interstitial W atom, at the boundary: the host can rebuild around it into a structure that is 0.06 eV lower in r²SCAN, at the relaxations' settings. That was set aside, so its forms here are only metastable, and a route through rebuilt ones might have a lower top.", "r²SCAN": -1.51, "PBEsol": -1.41, "RPBE": -1.36}, {"member": "Ti", "r²SCAN": -0.58, "PBEsol": -0.47, "RPBE": -0.45}, {"member": "Mn", "r²SCAN": -0.79, "PBEsol": -0.5, "RPBE": -0.53}, {"member": "Co", "r²SCAN": -0.8, "PBEsol": -0.57, "RPBE": -0.6}, {"member": "Ni", "r²SCAN": -0.82, "PBEsol": -0.66, "RPBE": -0.67}, {"member": "Cu", "r²SCAN": -0.9, "PBEsol": -0.71, "RPBE": -0.76}, {"member": "Mo", "r²SCAN": -0.81, "PBEsol": -0.71, "RPBE": -0.67}, {"member": "Ru", "r²SCAN": -0.74, "PBEsol": -0.58, "RPBE": -0.59}, {"member": "Ta", "r²SCAN": -0.61, "PBEsol": -0.52, "RPBE": -0.5}, {"member": "Re", "r²SCAN": -0.83, "PBEsol": -0.63, "RPBE": -0.64}], "agreement": {"margin": 0.05, "PBEsol against r²SCAN": {"on_each_member's_sign": {"agree": 21, "disagree": 0}, "on_each_pair's_order": {"agree": 138, "disagree": 4, "too_close_to_tell": 68}, "mean_difference": 0.135, "mean_absolute_difference_as_percent_of_the_mean_size": 15.1, "mean_absolute_difference_in_changes_between_members_as_percent_of_their_mean_size": 30.3}, "RPBE against r²SCAN": {"on_each_member's_sign": {"agree": 21, "disagree": 0}, "on_each_pair's_order": {"agree": 149, "disagree": 1, "too_close_to_tell": 60}, "mean_difference": 0.137, "mean_absolute_difference_as_percent_of_the_mean_size": 15.3, "mean_absolute_difference_in_changes_between_members_as_percent_of_their_mean_size": 21.8}}}]}